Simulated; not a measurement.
{"series": "Adsorption of compounds of Al on fluorinated anatase TiO₂(101), with 5.2 terminal F and 5.2 bridging F per nm², beyond DFT", "what_changes": "the ligands", "about": "These values are gathered from the members' own records, and the series may have further members that aren't given here. A pair of members is compared in the methods that have both. The methods disagree on it if two put it in opposite orders, each by more than any stated margin, and it's otherwise too close to tell if one is within that margin. Signs are counted likewise. A percentage is null where the mean size is within the margin. Agreement between methods doesn't show that they're right.", "quantities": [{"quantity": "adsorption energy, in eV", "methods_and_checks": ["Plane-wave PAW DFT, with one adsorbate in a periodic slab's cell. A learned potential proposed the poses, r²SCAN+rVV10 relaxed the best, and the other functionals took its lowest structure, which they relaxed again on metals and left as it was elsewhere, so another form may be lower in them. Each value is for the lowest structure found in which the adsorbate stays whole, counted from the clean slab and the free adsorbate, and is negative for binding. A member that reacted in every start, or in effect in its lowest structure, is missing. Reactions weren't searched for and no barrier was calculated, so a member with no remark on a lower product may be only metastable too. Members can also differ in their cell, as each one's coverage shows, and unlike surfaces in their slab's thickness and in how fully they're ended. The methods beyond DFT are single points on r²SCAN+rVV10's structures. The RPA takes the whole slab and PBEsol's orbitals, and rSE adds renormalised single excitations. A CCSD(T)-corrected value is RPA+rSE's on the slab, or failing that r²SCAN+rVV10's, plus CCSD(T)'s difference from it on a capped cluster."], "members": [{"member": "AlCl3", "note": "0.9 per nm²; Al bonded to the surface's F at 1.85 Å; counted from the monomer, though its vapour can be largely dimers; in r²SCAN+rVV10 its class is unchecked against measurements; in RPA+rSE its class is unchecked against measurements", "RPA+rSE": -1.02, "RPA": -0.83, "r²SCAN+rVV10": -1.0, "rev-vdW-DF2": -0.76, "RPBE-D3": -0.77, "HSE06-D3": -1.07, "ωB97M-V": -0.97}, {"member": "AlMe2Cl", "note": "0.9 per nm²; Cl bonded to the surface's Ti at 2.37 Å, with 1 Ti–F bond of the slab opened; counted from the monomer, though its vapour can be largely dimers; in r²SCAN+rVV10 its class is unchecked against measurements; in RPA+rSE its class is unchecked against measurements", "RPA+rSE": -1.0, "RPA": -0.7, "r²SCAN+rVV10": -0.86, "rev-vdW-DF2": -0.64, "RPBE-D3": -0.54, "HSE06-D3": -0.81, "ωB97M-V": -0.76}], "agreement": {"margin": 0.05, "all methods": {"on_each_member's_sign": {"agree": 2, "disagree": 0}, "on_each_pair's_order": {"agree": 0, "disagree": 0, "too_close_to_tell": 1}}, "RPA against RPA+rSE": {"on_each_member's_sign": {"agree": 2, "disagree": 0}, "on_each_pair's_order": {"agree": 0, "disagree": 0, "too_close_to_tell": 1}, "mean_difference": 0.245, "mean_absolute_difference_as_percent_of_the_mean_size": 24.3, "mean_absolute_difference_in_changes_between_members_as_percent_of_their_mean_size": null}, "r²SCAN+rVV10 against RPA+rSE": {"on_each_member's_sign": {"agree": 2, "disagree": 0}, "on_each_pair's_order": {"agree": 0, "disagree": 0, "too_close_to_tell": 1}, "mean_difference": 0.08, "mean_absolute_difference_as_percent_of_the_mean_size": 7.9, "mean_absolute_difference_in_changes_between_members_as_percent_of_their_mean_size": null}, "rev-vdW-DF2 against RPA+rSE": {"on_each_member's_sign": {"agree": 2, "disagree": 0}, "on_each_pair's_order": {"agree": 0, "disagree": 0, "too_close_to_tell": 1}, "mean_difference": 0.31, "mean_absolute_difference_as_percent_of_the_mean_size": 30.7, "mean_absolute_difference_in_changes_between_members_as_percent_of_their_mean_size": null}, "RPBE-D3 against RPA+rSE": {"on_each_member's_sign": {"agree": 2, "disagree": 0}, "on_each_pair's_order": {"agree": 0, "disagree": 0, "too_close_to_tell": 1}, "mean_difference": 0.355, "mean_absolute_difference_as_percent_of_the_mean_size": 35.1, "mean_absolute_difference_in_changes_between_members_as_percent_of_their_mean_size": null}, "HSE06-D3 against RPA+rSE": {"on_each_member's_sign": {"agree": 2, "disagree": 0}, "on_each_pair's_order": {"agree": 0, "disagree": 0, "too_close_to_tell": 1}, "mean_difference": 0.07, "mean_absolute_difference_as_percent_of_the_mean_size": 11.9, "mean_absolute_difference_in_changes_between_members_as_percent_of_their_mean_size": null}, "ωB97M-V against RPA+rSE": {"on_each_member's_sign": {"agree": 2, "disagree": 0}, "on_each_pair's_order": {"agree": 0, "disagree": 0, "too_close_to_tell": 1}, "mean_difference": 0.145, "mean_absolute_difference_as_percent_of_the_mean_size": 14.4, "mean_absolute_difference_in_changes_between_members_as_percent_of_their_mean_size": null}}}]}